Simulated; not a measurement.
{"material": "Fd-3m Ge(100) on Ibam SiS₂(010)", "family": "junctions of semiconductors and insulators", "design": {"substrate": "SiS2", "film": "Ge", "fit": 1}, "method": "One abrupt interface between two stoichiometric slabs in vacuum, at 0 K, with the film strained to the substrate. Indices are on the axes of each space group's standard setting. Each crystal was relaxed beforehand in r²SCAN+rVV10 in VASP. The learned potential PET-MAD ranked its faces and endings, and with D3 chose the arrangement, and but for magnetic metals and some other magnets set the film's thinning and inner displacements and each slab's far face, which DFT holds as they are. r²SCAN+rVV10 in our DFT code (PAW, 480 eV, dipole correction) relaxed up to 6 Å on each side of the interface, and the same atoms of each slab alone, for up to three pairs of endings. The values are those of the pair with the highest work of separation less the cost of its two cuts, which is the potential's less what the bare slabs gain in DFT. Band edges are those of the unstrained bulk crystals in HSE06, plus any spin–orbit shift from r²SCAN in VASP, lined up by the atoms' potentials in each slab's middle, and followed to the interface along any field there.", "check_against_measurements": {"summary": "The valence offsets were compared with published measurements on 103 pairs, whatever face was measured, and the conduction offsets on 40, many of them derived from measured gaps. They were 0.91 and 0.93 eV off (root mean square). Half of the valence offsets were within 0.38 eV, but 19 missed by over 1 eV, and the worst by 3.9 eV. Sorted afterwards, those with a face that is said to be made neutral by a partly filled plane, or with a warning of a field, did no better than predicting no change, and those with a gap of over 6 eV were about 1.2 eV off. The work and the dipole are unchecked. About a fifth of the library was added after this comparison: most of its magnets, ordered alloys and semimetals, every crystal of over 24 atoms, and those with Pr, Nd or a noble gas.", "properties": {"valence offset": {"bar": "missed, with a mean error in a change of 0.92 eV, against a bar of 0.35 and 1.76 for predicting no change", "least_change_taken_as_resolved": "0.95 eV"}, "conduction offset": {"bar": "missed, with a mean error in a change of 0.70 eV, against a bar of 0.35 and 1.42 for predicting no change", "least_change_taken_as_resolved": "0.95 eV"}}}, "known_limit": "Our DFT code often warns that a k-mesh, which is shifted off Γ, lacks the crystal's symmetry. For 107 bulk crystals with that warning, the HSE06 gaps were within 0.1 eV of VASP's. Its effect on the slabs is untested.", "warnings": ["Nothing tests how far the two crystals would react in time, or whether this interface could be grown. Other faces, endings or oxygen contents can give very different values."], "caution": "Some of these results are doubtful; see the notes after them.", "substrate": {"formula": "SiS2", "space_group": "Ibam", "lattice_lengths_A": [5.58, 9.494, 5.525], "face": "(010)", "cells_in_the_ending": 1, "outer_planes_before_relaxing": "S₂, Si₂ at 1.1 Å, S₂ at 2.3 Å", "on_the_relaxed_bare_face": "each element's outermost atom lies at a depth of 0.0 Å for S and 1.2 Å for Si", "hse06_gap_eV": 3.88, "r2scan_rvv10_gap_without_spin_orbit_coupling_eV": 3.13, "spin_orbit_coupling_included": false, "bare_ionisation_energy_eV": 6.88, "bare_electron_affinity_eV": 3.01}, "film": {"formula": "Ge", "space_group": "Fd-3m", "lattice_lengths_A": [5.658, 5.658, 5.658], "face": "(100)", "cells_in_the_ending": 1, "outer_planes_before_relaxing": "Ge, Ge at 1.4 Å, Ge at 2.8 Å", "note": "The lattice lengths are the unstrained crystal's, and the bare levels the strained film's.", "hse06_gap_eV": 0.67, "r2scan_rvv10_gap_without_spin_orbit_coupling_eV": 0.44, "spin_orbit_coupling_included": true, "bare_ionisation_energy_eV": 4.57, "bare_electron_affinity_eV": 3.9}, "fit": "2 cells of Ge(100) on 1 of SiS₂(010), with [010] along [001], in 30.8 Å² and 60 atoms; the film is strained by −1.4% and −2.4% in the plane and +1.8% along its normal", "values": {"valence_offset_eV": 2.75, "conduction_offset_eV": -0.46, "work_of_separation_J_per_m2": 0.28, "shortest_distance_across_A": 3.25, "interface_dipole_eV": 0.44, "alignment": "straddling (type I), with the lower conduction edge in Ge and the higher valence edge in Ge"}, "standard_errors": {}, "definitions": {"valence_offset_eV": "The film's valence edge less the substrate's.", "conduction_offset_eV": "The film's conduction edge less the substrate's.", "work_of_separation_J_per_m2": "The energy to part the interface into two relaxed slabs, with the film still strained.", "shortest_distance_across_A": "The shortest distance between an atom of the substrate and one of the film.", "interface_dipole_eV": "How far joining raises the film's levels against the substrate's, from where a common vacuum level puts them."}, "search": ["the learned potential PET-MAD, with D3's dispersion, relaxed 32 placings, and has a work of separation of 0.31 J/m² for this one", "SiS₂ ends, before relaxing and in one cell of its face, in S₂, Si₂ at 1.1 Å, S₂ at 2.3 Å", "Ge ends, before relaxing and in one cell of its face, in Ge, Ge at 1.4 Å, Ge at 2.8 Å", "the far face of Ge, away from the interface, is capped with hydrogen, which the count of atoms includes"], "other_endings": [], "bonding": "shortest distance across 3.25 Å (Ge–S, the film's atom first); contacts within 1.17 times their covalent radii and 0.7 Å of both atoms' shortest: none", "structure": {"cell_A": [[5.525, 0.0, 0.0], [0.0, 5.58, 0.0], [0.0, 0.0, 56.0]], "symbols": "S S Si Si S S S S Si Si S S S S Si Si S S S S Si Si S S Ge Ge Ge Ge Ge Ge Ge Ge Ge Ge Ge Ge Ge Ge Ge Ge H H Ge Ge Ge Ge Ge Ge Ge Ge Ge Ge Ge Ge Ge Ge Ge Ge H H", "substrate_atoms": 24, "positions_from_the_learned_potential_A": [[5.52, 3.94, 7.14], [2.76, 1.65, 7.14], [4.14, 2.79, 8.29], [1.38, 2.79, 8.29], [5.52, 1.63, 9.43], [2.76, 3.95, 9.43], [2.76, 1.17, 12.0], [0.0, 4.41, 12.0], [1.38, 5.58, 13.13], [4.14, 5.58, 13.13], [2.76, 4.41, 14.26], [0.0, 1.17, 14.26], [0.0, 3.96, 16.75], [2.76, 1.62, 16.75], [4.14, 2.79, 17.88], [1.38, 2.79, 17.88], [0.0, 1.62, 19.0], [2.76, 3.96, 19.0], [2.77, 1.15, 21.47], [0.01, 4.4, 21.53], [1.38, 0.03, 22.63], [4.16, 0.03, 22.62], [2.78, 4.53, 23.86], [0.0, 1.22, 23.73], [4.0, 2.01, 47.89], [2.6, 3.39, 46.49], [1.22, 2.0, 45.06], [2.6, 0.6, 43.62], [3.99, 2.0, 42.18], [5.37, 0.6, 40.74], [3.99, 4.79, 39.3], [2.6, 0.6, 37.86], [3.99, 2.0, 36.42], [2.6, 3.39, 34.98], [1.22, 2.0, 33.53], [2.6, 0.6, 32.09], [3.99, 1.99, 30.7], [2.65, 3.33, 29.21], [1.14, 2.13, 27.68], [1.92, 5.56, 26.78], [3.16, 1.21, 48.86], [4.87, 2.84, 48.82], [1.24, 4.8, 47.89], [5.36, 0.6, 46.49], [3.99, 4.78, 45.06], [5.37, 3.39, 43.62], [1.22, 4.79, 42.18], [2.6, 3.39, 40.74], [1.22, 2.0, 39.3], [5.37, 3.39, 37.86], [1.22, 4.79, 36.42], [5.37, 0.6, 34.98], [3.99, 4.79, 33.53], [5.37, 3.39, 32.09], [1.23, 4.79, 30.61], [5.33, 0.67, 29.19], [4.03, 4.75, 27.76], [0.15, 3.84, 26.09], [0.4, 4.0, 48.86], [2.11, 0.05, 48.82]], "relaxed_positions_A": [[5.52, 3.94, 7.14], [2.76, 1.65, 7.14], [4.14, 2.79, 8.29], [1.38, 2.79, 8.29], [5.52, 1.63, 9.43], [2.76, 3.95, 9.43], [2.76, 1.17, 12.0], [0.0, 4.41, 12.0], [1.38, 5.58, 13.13], [4.14, 5.58, 13.13], [2.76, 4.41, 14.26], [0.0, 1.17, 14.26], [0.0, 3.96, 16.75], [2.76, 1.62, 16.75], [4.14, 2.79, 17.88], [1.38, 2.79, 17.88], [0.0, 1.62, 19.0], [2.76, 3.96, 19.0], [2.77, 1.14, 21.49], [0.02, 4.39, 21.56], [1.39, 0.02, 22.66], [4.17, 0.02, 22.65], [2.78, 4.51, 23.88], [0.01, 1.24, 23.73], [4.01, 2.04, 47.84], [2.62, 3.42, 46.44], [1.24, 2.02, 45.01], [2.62, 0.63, 43.56], [4.0, 2.02, 42.13], [5.38, 0.63, 40.68], [4.0, 4.81, 39.24], [2.62, 0.63, 37.8], [4.0, 2.02, 36.36], [2.62, 3.42, 34.92], [1.24, 2.02, 33.48], [2.62, 0.63, 32.04], [4.01, 2.02, 30.66], [2.64, 3.33, 29.17], [1.12, 2.16, 27.65], [1.89, 5.58, 26.81], [3.17, 1.23, 48.81], [4.88, 2.87, 48.76], [1.25, 4.83, 47.84], [5.38, 0.63, 46.44], [4.0, 4.81, 45.01], [5.38, 3.42, 43.56], [1.24, 4.81, 42.13], [2.62, 3.42, 40.68], [1.24, 2.02, 39.24], [5.38, 3.42, 37.8], [1.24, 4.81, 36.36], [5.38, 0.63, 34.92], [4.0, 4.81, 33.48], [5.38, 3.42, 32.04], [1.24, 4.81, 30.56], [5.33, 0.66, 29.15], [4.01, 4.77, 27.73], [0.13, 3.86, 26.08], [0.41, 4.02, 48.81], [2.12, 0.08, 48.76]], "largest_force_eV_per_A": 0.013}, "notes_on_the_results": {"warnings": ["Alone, the slab of Ge has states deep in its gap, as a face that isn't fully reconstructed does. Its bare levels, the dipole and the work may therefore be far from a real surface's, and so may the line-up where the crystals hardly bond."]}, "run_times": ["structure search with the learned potential PET-MAD and D3 (60 atoms): 104 s on 16 vCPUs (AMD EPYC).", "r²SCAN+rVV10 potentials and edges of a bulk crystal in our DFT code, 2 runs (2 to 6 atoms): 3 to 4 s each on 16 vCPUs (AMD EPYC).", "HSE06 band edges of a bulk crystal in our DFT code, 2 runs (2 to 6 atoms): 4 to 7 s each on 16 vCPUs (AMD EPYC).", "r²SCAN+rVV10 relaxation of a slab in our DFT code, 3 runs (24 to 60 atoms): 23 to 96 s each on 16 vCPUs (AMD EPYC).", "r²SCAN+rVV10 single point of a slab in our DFT code, 3 runs (24 to 60 atoms): 7 to 29 s each on 16 vCPUs (AMD EPYC, Intel Xeon)."]}